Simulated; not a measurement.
{"series": "Single impacts of H on bare monoclinic HfO₂(-111), along the normal, aimed at a point 0.1 Å from the highest Hf atom", "what_changes": "the impact's energy", "about": "These values are gathered from the members' own records, and the series may have further members that aren't given here. A pair of members is compared in the methods that have both. The methods disagree on it if two put it in opposite orders, each by more than any stated margin, and it's otherwise too close to tell if one is within that margin. Signs are counted likewise. A percentage is null where the mean size is within the margin. Agreement between methods doesn't show that they're right.", "quantities": [{"quantity": "the share of its energy that the projectile takes away, in %", "methods_and_checks": ["Each value is from one trajectory of a neutral atom into a slab at rest, by Born–Oppenheimer dynamics in VASP in the functional that is named. It hasn't been checked against measurements. The periodic cells are small, which can change what leaves and the damage. Such cells were tested against much larger ones with Ar, on a learned potential. Where either cell lost an atom off its top, both lost as many in about 70%. The counts of broken bonds differed by 28% of their mean. Bonds are judged by distance."], "members": [{"member": "5 eV", "note": "In r²SCAN: The H is reflected, and keeps 4.79 eV (95.9% of its energy). Nothing else leaves within 79 fs. No bond is left broken or new. Its own record lists a doubt.", "r²SCAN": 95.9}, {"member": "25 eV", "note": "In r²SCAN: The H is reflected, and keeps 24.43 eV (97.7% of its energy). Nothing else leaves within 71 fs. No bond is left broken or new.", "r²SCAN": 97.7, "PBEsol": 97.9, "RPBE": 97.8}]}, {"quantity": "the projectile's greatest depth beneath the host's highest atom, in Å", "methods_and_checks": ["Each value is from one trajectory of a neutral atom into a slab at rest, by Born–Oppenheimer dynamics in VASP in the functional that is named. It hasn't been checked against measurements."], "members": [{"member": "5 eV", "note": "Its own record lists a doubt.", "r²SCAN": -0.34}, {"member": "25 eV", "r²SCAN": 0.07, "PBEsol": 0.07, "RPBE": 0.09}]}, {"quantity": "the greatest kinetic energy of any of the slab's atoms, in eV", "methods_and_checks": ["Each value is from one trajectory of a neutral atom into a slab at rest, by Born–Oppenheimer dynamics in VASP in the functional that is named. It hasn't been checked against measurements."], "members": [{"member": "5 eV", "note": "Its own record lists a doubt.", "r²SCAN": 0.11}, {"member": "25 eV", "r²SCAN": 0.55, "PBEsol": 0.55, "RPBE": 0.54}]}, {"quantity": "the potential energy at the step with the greatest force on the projectile, in eV", "methods_and_checks": ["Single points in VASP on structures from one r²SCAN trajectory for each member, counted from the slab at rest and the projectile far away. All the methods share those structures, and what an impact leaves is partly chance, so their agreement doesn't make a jump between members a trend. No such energy has been checked against a measurement."], "members": [{"member": "5 eV", "note": "Its own record lists a doubt.", "r²SCAN": 4.91, "r²SCAN+rVV10": 4.88, "PBEsol": 4.73, "RPBE": 5.12}, {"member": "25 eV", "r²SCAN": 24.39, "r²SCAN+rVV10": 24.37, "PBEsol": 24.17, "RPBE": 24.68}], "agreement": {"margin": 0.2, "all methods": {"on_each_member's_sign": {"agree": 2, "disagree": 0}, "on_each_pair's_order": {"agree": 1, "disagree": 0}}, "r²SCAN+rVV10 against r²SCAN": {"on_each_member's_sign": {"agree": 2, "disagree": 0}, "on_each_pair's_order": {"agree": 1, "disagree": 0}, "mean_difference": -0.025, "mean_absolute_difference_as_percent_of_the_mean_size": 0.2, "mean_absolute_difference_in_changes_between_members_as_percent_of_their_mean_size": 0.1}, "PBEsol against r²SCAN": {"on_each_member's_sign": {"agree": 2, "disagree": 0}, "on_each_pair's_order": {"agree": 1, "disagree": 0}, "mean_difference": -0.2, "mean_absolute_difference_as_percent_of_the_mean_size": 1.4, "mean_absolute_difference_in_changes_between_members_as_percent_of_their_mean_size": 0.2}, "RPBE against r²SCAN": {"on_each_member's_sign": {"agree": 2, "disagree": 0}, "on_each_pair's_order": {"agree": 1, "disagree": 0}, "mean_difference": 0.25, "mean_absolute_difference_as_percent_of_the_mean_size": 1.7, "mean_absolute_difference_in_changes_between_members_as_percent_of_their_mean_size": 0.4}}}]}